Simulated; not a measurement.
{"series": "Pairs of Ta on a site of Hf with a defect between the sites in monoclinic HfO2, at the charge 0", "what_changes": "the partner", "about": "These values are gathered from the members' own records, and the series may have further members that aren't given here. A pair of members is compared in the methods that have both. The methods disagree on it if two put it in opposite orders, each by more than any stated margin, and it's otherwise too close to tell if one is within that margin. Signs are counted likewise. A percentage is null where the mean size is within the margin. Agreement between methods doesn't show that they're right.", "quantities": [{"quantity": "the relaxation volume, in Å³", "methods_and_checks": ["Plane-wave PAW DFT, from supercells' stresses, with each method on its own lattice. Against measurements, and as a share of their mean size, HSE06 missed the volumes of 12 dopants in Si, Ge, GaAs and diamond by 20% on average, the pressure shifts of 16 levels in Si, Ge, GaAs and InP by 19%, and the traceless dipoles of 6 defects in Si and diamond by 26%, with every clear sign right. Most of those levels' shifts are largely the band's own. No other host was checked, and so no oxide or nitride."], "members": [{"member": "an interstitial H", "HSE06": -2.2, "DD-r²SCAN": -2.1, "r²SCAN": -1.8}, {"member": "an interstitial N", "HSE06": 3.3, "DD-r²SCAN": 4.9, "r²SCAN": 5.1}], "agreement": {"margin": 0.7, "all methods": {"on_each_member's_sign": {"agree": 2, "disagree": 0}, "on_each_pair's_order": {"agree": 1, "disagree": 0}}, "DD-r²SCAN against HSE06": {"on_each_member's_sign": {"agree": 2, "disagree": 0}, "on_each_pair's_order": {"agree": 1, "disagree": 0}, "mean_difference": 0.85, "mean_absolute_difference_as_percent_of_the_mean_size": 30.9, "mean_absolute_difference_in_changes_between_members_as_percent_of_their_mean_size": 27.3}, "r²SCAN against HSE06": {"on_each_member's_sign": {"agree": 2, "disagree": 0}, "on_each_pair's_order": {"agree": 1, "disagree": 0}, "mean_difference": 1.1, "mean_absolute_difference_as_percent_of_the_mean_size": 40.0, "mean_absolute_difference_in_changes_between_members_as_percent_of_their_mean_size": 25.5}}}]}